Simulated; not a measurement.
{"material": "P2₁2₁2₁ Rb₂S₅(001) on Fm-3m PbSe(100)", "family": "junctions of semiconductors and insulators", "design": {"substrate": "PbSe", "film": "Rb2S5", "fit": 1}, "method": "One abrupt interface between two stoichiometric slabs in vacuum, at 0 K, with the film strained to the substrate. Indices are on the axes of each space group's standard setting. Each crystal was relaxed beforehand in r²SCAN+rVV10 in VASP. The learned potential PET-MAD ranked its faces and endings, and with D3 chose the arrangement, and but for magnetic metals and some other magnets set the film's thinning and inner displacements and each slab's far face, which DFT holds as they are. r²SCAN+rVV10 in our DFT code (PAW, 480 eV, dipole correction) relaxed up to 6 Å on each side of the interface, and the same atoms of each slab alone, for up to three pairs of endings. The values are those of the pair with the highest work of separation less the cost of its two cuts, which is the potential's less what the bare slabs gain in DFT. Band edges are those of the unstrained bulk crystals in HSE06, plus any spin–orbit shift, lined up by the atoms' potentials in each slab's middle, and followed to the interface along any field there. The spin–orbit shifts of PbSe are HSE06's own, on that build. They're how far the whole zone's edges move, against the mean potential, when the coupling is turned on. The spin–orbit shifts of Rb₂S₅ are from r²SCAN in VASP.", "check_against_measurements": {"summary": "The valence offsets were compared with published measurements on 103 pairs, whatever face was measured, and the conduction offsets on 40, many of them derived from measured gaps. They were 0.91 and 0.93 eV off (root mean square). Half of the valence offsets were within 0.38 eV, but 19 missed by over 1 eV, and the worst by 3.9 eV. Sorted afterwards, those with a face that is said to be made neutral by a partly filled plane, or with a warning of a field, did no better than predicting no change, and those with a gap of over 6 eV were about 1.2 eV off. The work and the dipole are unchecked. About a fifth of the library was added after this comparison: most of its magnets, ordered alloys and semimetals, every crystal of over 24 atoms, and those with Pr, Nd or a noble gas.", "properties": {"valence offset": {"bar": "missed, with a mean error in a change of 0.92 eV, against a bar of 0.35 and 1.76 for predicting no change", "least_change_taken_as_resolved": "0.95 eV"}, "conduction offset": {"bar": "missed, with a mean error in a change of 0.70 eV, against a bar of 0.35 and 1.42 for predicting no change", "least_change_taken_as_resolved": "0.95 eV"}}}, "known_limit": "Our DFT code often warns that a k-mesh, which is shifted off Γ, lacks the crystal's symmetry. For 107 bulk crystals with that warning, the HSE06 gaps were within 0.1 eV of VASP's. Its effect on the slabs is untested.", "warnings": ["Only those faces of Rb₂S₅ that have small cells were tried, so it may have one of lower energy.", "Nothing tests how far the two crystals would react in time, or whether this interface could be grown. Other faces, endings or oxygen contents can give very different values."], "caution": "Some of these results are doubtful; see the notes after them.", "substrate": {"formula": "PbSe", "space_group": "Fm-3m", "lattice_lengths_A": [6.145, 6.145, 6.145], "face": "(100)", "cells_in_the_ending": 1, "outer_planes_before_relaxing": "PbSe, PbSe at 3.1 Å", "on_the_relaxed_bare_face": "each element's outermost atom lies at a depth of 0.0 Å for Se and 0.1 Å for Pb", "hse06_gap_eV": 0.15, "r2scan_rvv10_gap_without_spin_orbit_coupling_eV": 0.57, "spin_orbit_coupling_included": true, "bare_ionisation_energy_eV": 4.53, "bare_electron_affinity_eV": 4.37}, "film": {"formula": "Rb2S5", "space_group": "P2_12_12_1", "lattice_lengths_A": [6.56, 6.819, 17.492], "face": "(001)", "cells_in_the_ending": 1, "outer_planes_before_relaxing": "S, RbS₂ at 0.7 Å, S at 1.2 Å, RbS at 3.1 Å", "on_the_relaxed_bare_face": "each element's outermost atom lies at a depth of 0.0 Å for S and 0.6 Å for Rb", "note": "The lattice lengths are the unstrained crystal's, and the bare levels the strained film's.", "hse06_gap_eV": 2.76, "r2scan_rvv10_gap_without_spin_orbit_coupling_eV": 1.99, "spin_orbit_coupling_included": true, "bare_ionisation_energy_eV": 5.25, "bare_electron_affinity_eV": 2.5}, "fit": "2 cells of Rb₂S₅(001) on 5 of PbSe(100), with [1-10] along [01-3], in 94.4 Å² and 164 atoms; the film is strained by +4.7% and +0.8% in the plane and −1.7% along its normal", "values": {"valence_offset_eV": -1.27, "conduction_offset_eV": 1.33, "work_of_separation_J_per_m2": 0.32, "shortest_distance_across_A": 3.08, "interface_dipole_eV": -0.55, "alignment": "straddling (type I), with the lower conduction edge in PbSe and the higher valence edge in PbSe"}, "standard_errors": {}, "definitions": {"valence_offset_eV": "The film's valence edge less the substrate's.", "conduction_offset_eV": "The film's conduction edge less the substrate's.", "work_of_separation_J_per_m2": "The energy to part the interface into two relaxed slabs, with the film still strained.", "shortest_distance_across_A": "The shortest distance between an atom of the substrate and one of the film.", "interface_dipole_eV": "How far joining raises the film's levels against the substrate's, from where a common vacuum level puts them."}, "search": ["the learned potential PET-MAD, with D3's dispersion, relaxed 32 placings, and has a work of separation of 0.34 J/m² for this one", "PbSe ends, before relaxing and in one cell of its face, in PbSe, PbSe at 3.1 Å", "Rb₂S₅ ends, before relaxing and in one cell of its face, in S, RbS₂ at 0.7 Å, S at 1.2 Å, RbS at 3.1 Å", "Rb₂S₅ is chiral, and the search may have laid it in either hand"], "other_endings": [], "bonding": "shortest distance across 3.08 Å (S–Pb, the film's atom first); contacts within 1.17 times their covalent radii and 0.7 Å of both atoms' shortest: Rb–Se 2.1 per nm² at 3.47–3.97 Å, Rb–Pb 1.1 per nm² at 3.67 Å", "structure": {"cell_A": [[4.345, 8.69, 0.0], [-8.69, 4.345, 0.0], [0.0, 0.0, 61.44]], "symbols": "Pb Se Pb Se Pb Se Pb Se Pb Se Pb Se Pb Se Pb Se Pb Se Pb Se Pb Se Pb Se Pb Se Pb Se Pb Se Pb Se Pb Se Pb Se Pb Se Pb Se Pb Se Pb Se Pb Se Pb Se Pb Se Pb Se Pb Se Pb Se Pb Se Pb Se Pb Se Pb Se Pb Se Pb Se Pb Se Pb Se Pb Se Pb Se Pb Se Pb Se S Rb S S S S Rb Rb S S S S Rb S S Rb S S S S Rb Rb S S S S Rb S S Rb S S S S Rb Rb S S S S Rb S S Rb S S S S Rb Rb S S S S Rb S S Rb S S S S Rb Rb S S S S Rb S S Rb S S S S Rb Rb S S S S Rb S", "substrate_atoms": 80, "positions_from_the_learned_potential_A": [[-2.18, 6.52, 6.7], [-4.35, 4.34, 6.68], [-4.35, 4.34, 9.57], [-2.18, 6.51, 9.58], [-2.17, 6.52, 12.78], [-4.35, 4.35, 12.78], [-4.35, 4.35, 15.86], [-2.17, 6.52, 15.86], [-2.17, 6.52, 18.93], [-4.35, 4.35, 18.93], [-4.35, 4.35, 22.0], [-2.17, 6.52, 22.0], [-2.19, 6.49, 25.23], [-4.35, 4.34, 25.15], [-4.36, 4.52, 28.4], [-2.16, 6.5, 28.15], [-2.18, 10.86, 6.7], [-4.35, 8.68, 6.68], [-4.35, 8.69, 9.57], [-2.18, 10.86, 9.58], [-2.17, 10.86, 12.78], [-4.35, 8.69, 12.78], [-4.35, 8.69, 15.86], [-2.17, 10.86, 15.86], [-2.17, 10.86, 18.93], [-4.35, 8.69, 18.93], [-4.35, 8.69, 22.0], [-2.17, 10.86, 22.0], [-2.15, 10.88, 25.24], [-4.35, 8.67, 25.22], [-4.33, 8.78, 28.14], [-2.22, 10.84, 28.14], [-6.52, 6.52, 6.7], [-4.35, 13.03, 6.68], [4.34, 8.69, 9.57], [-6.52, 6.51, 9.58], [-6.52, 6.52, 12.78], [0.0, 0.0, 12.78], [0.0, 0.0, 15.86], [-6.52, 6.52, 15.86], [-6.52, 6.52, 18.93], [0.0, 0.0, 18.93], [0.0, 0.0, 22.0], [-6.52, 6.52, 22.0], [-6.49, 6.47, 25.21], [4.32, 8.67, 25.14], [4.21, 8.67, 27.97], [-6.57, 6.41, 28.11], [2.17, 6.52, 6.7], [-0.0, 4.34, 6.68], [-0.0, 4.34, 9.57], [2.17, 6.51, 9.58], [2.17, 6.52, 12.78], [0.0, 4.35, 12.78], [0.0, 4.35, 15.86], [2.17, 6.52, 15.86], [2.17, 6.52, 18.93], [0.0, 4.35, 18.93], [0.0, 4.35, 22.0], [2.17, 6.52, 22.0], [2.14, 6.48, 25.14], [-0.01, 4.31, 25.19], [0.05, 4.34, 28.09], [2.13, 6.47, 27.98], [-2.18, 2.17, 6.7], [-0.0, 8.68, 6.68], [-0.0, 8.69, 9.57], [-2.18, 2.17, 9.58], [-2.17, 2.17, 12.78], [0.0, 8.69, 12.78], [0.0, 8.69, 15.86], [-2.17, 2.17, 15.86], [-2.17, 2.17, 18.93], [0.0, 8.69, 18.93], [0.0, 8.69, 22.0], [-2.17, 2.17, 22.0], [-2.23, 2.21, 25.18], [-0.01, 8.68, 25.21], [0.05, 8.8, 28.12], [-2.14, 2.15, 28.07], [2.82, 8.06, 54.76], [-0.28, 3.36, 54.14], [-3.44, 2.11, 54.17], [1.06, 8.78, 53.93], [-4.23, 12.92, 53.58], [-1.96, 5.27, 51.87], [-5.15, 3.96, 51.74], [-1.99, 1.39, 51.09], [1.17, 2.75, 50.95], [0.55, 3.75, 49.27], [-3.3, 3.62, 48.81], [2.07, 7.49, 48.75], [-7.81, 4.59, 48.64], [-0.02, 10.69, 48.03], [-0.78, 2.25, 46.16], [-4.24, 4.65, 45.57], [-1.11, 5.95, 45.48], [-7.69, 5.82, 45.36], [-2.4, 1.72, 44.97], [-2.42, 2.84, 43.26], [0.74, 4.11, 43.12], [4.01, 8.84, 42.51], [0.88, 7.51, 42.36], [-5.04, 4.33, 40.67], [-1.2, 4.46, 40.23], [-0.03, 2.77, 40.16], [1.17, 10.01, 40.04], [-0.15, 6.1, 39.45], [2.81, 8.01, 37.57], [-0.24, 3.44, 36.97], [-3.37, 2.13, 36.88], [1.02, 8.78, 36.77], [-4.27, 12.88, 36.37], [-2.06, 5.26, 34.64], [-5.2, 3.92, 34.56], [-1.96, 1.36, 33.94], [1.21, 2.66, 33.76], [0.62, 3.66, 32.06], [-3.22, 3.67, 31.74], [2.07, 7.67, 31.46], [-7.72, 4.51, 31.48], [0.3, 10.59, 31.01], [-3.7, 5.88, 54.76], [-2.45, 9.87, 54.14], [-5.61, 8.63, 54.17], [-5.46, 6.61, 53.93], [-2.05, 6.41, 53.58], [-4.13, 11.79, 51.87], [1.36, 6.13, 51.74], [-4.17, 7.9, 51.09], [-1.0, 9.27, 50.95], [-1.62, 10.27, 49.27], [-5.47, 10.13, 48.81], [-4.44, 5.32, 48.75], [-1.29, 6.76, 48.64], [-6.53, 8.52, 48.03], [-2.95, 8.77, 46.16], [2.28, 6.82, 45.57], [-3.28, 12.47, 45.48], [-1.17, 8.0, 45.36], [-4.57, 8.24, 44.97], [-4.6, 9.36, 43.26], [-1.44, 10.63, 43.12], [-2.51, 6.67, 42.51], [-5.64, 5.34, 42.36], [1.47, 6.5, 40.67], [-3.37, 10.98, 40.23], [-2.2, 9.29, 40.16], [-5.35, 7.84, 40.04], [-6.67, 3.92, 39.45], [-3.71, 5.84, 37.57], [-2.42, 9.96, 36.97], [-5.54, 8.65, 36.88], [-5.49, 6.6, 36.77], [-2.1, 6.37, 36.37], [-4.2, 11.76, 34.65], [1.3, 6.14, 34.54], [-4.18, 7.95, 33.88], [-1.01, 9.18, 33.81], [-1.45, 10.11, 32.03], [-5.5, 10.31, 31.68], [-4.45, 5.26, 31.26], [-1.18, 6.66, 31.52], [-6.44, 8.63, 30.9]], "relaxed_positions_A": [[-2.18, 6.52, 6.7], [-4.35, 4.34, 6.68], [-4.35, 4.34, 9.57], [-2.18, 6.51, 9.58], [-2.17, 6.52, 12.78], [-4.35, 4.35, 12.78], [-4.35, 4.35, 15.86], [-2.17, 6.52, 15.86], [-2.17, 6.52, 18.93], [-4.35, 4.35, 18.93], [-4.35, 4.35, 22.0], [-2.17, 6.52, 22.0], [-2.2, 6.51, 25.19], [-4.36, 4.35, 25.16], [-4.35, 4.48, 28.31], [-2.17, 6.52, 28.15], [-2.18, 10.86, 6.7], [-4.35, 8.68, 6.68], [-4.35, 8.69, 9.57], [-2.18, 10.86, 9.58], [-2.17, 10.86, 12.78], [-4.35, 8.69, 12.78], [-4.35, 8.69, 15.86], [-2.17, 10.86, 15.86], [-2.17, 10.86, 18.93], [-4.35, 8.69, 18.93], [-4.35, 8.69, 22.0], [-2.17, 10.86, 22.0], [-2.16, 10.89, 25.21], [-4.35, 8.68, 25.18], [-4.35, 8.77, 28.1], [-2.23, 10.85, 28.16], [-6.52, 6.52, 6.7], [-4.35, 13.03, 6.68], [4.34, 8.69, 9.57], [-6.52, 6.51, 9.58], [-6.52, 6.52, 12.78], [0.0, 0.0, 12.78], [0.0, 0.0, 15.86], [-6.52, 6.52, 15.86], [-6.52, 6.52, 18.93], [0.0, 0.0, 18.93], [0.0, 0.0, 22.0], [-6.52, 6.52, 22.0], [-6.5, 6.49, 25.18], [4.32, 8.68, 25.1], [4.22, 8.68, 27.94], [-6.58, 6.44, 28.13], [2.17, 6.52, 6.7], [-0.0, 4.34, 6.68], [-0.0, 4.34, 9.57], [2.17, 6.51, 9.58], [2.17, 6.52, 12.78], [0.0, 4.35, 12.78], [0.0, 4.35, 15.86], [2.17, 6.52, 15.86], [2.17, 6.52, 18.93], [0.0, 4.35, 18.93], [0.0, 4.35, 22.0], [2.17, 6.52, 22.0], [2.14, 6.5, 25.13], [-0.01, 4.32, 25.16], [0.03, 4.34, 28.06], [2.14, 6.49, 28.0], [-2.18, 2.17, 6.7], [-0.0, 8.68, 6.68], [-0.0, 8.69, 9.57], [-2.18, 2.17, 9.58], [-2.17, 2.17, 12.78], [0.0, 8.69, 12.78], [0.0, 8.69, 15.86], [-2.17, 2.17, 15.86], [-2.17, 2.17, 18.93], [0.0, 8.69, 18.93], [0.0, 8.69, 22.0], [-2.17, 2.17, 22.0], [-2.23, 2.21, 25.16], [-0.02, 8.7, 25.19], [0.04, 8.79, 28.09], [-2.16, 2.17, 28.09], [2.85, 8.06, 54.73], [-0.25, 3.36, 54.11], [-3.41, 2.11, 54.14], [1.09, 8.78, 53.89], [-4.2, 12.92, 53.55], [-1.93, 5.27, 51.84], [-5.13, 3.96, 51.71], [-1.97, 1.39, 51.06], [1.2, 2.75, 50.92], [0.58, 3.75, 49.23], [-3.27, 3.62, 48.78], [2.1, 7.49, 48.72], [-7.78, 4.59, 48.61], [0.01, 10.69, 48.0], [-0.75, 2.25, 46.13], [-4.21, 4.65, 45.54], [-1.08, 5.95, 45.44], [-7.66, 5.82, 45.32], [-2.37, 1.72, 44.94], [-2.4, 2.84, 43.22], [0.76, 4.12, 43.08], [4.04, 8.84, 42.48], [0.91, 7.52, 42.32], [-5.02, 4.33, 40.63], [-1.17, 4.46, 40.19], [-0.0, 2.77, 40.12], [1.19, 10.02, 40.01], [-0.12, 6.1, 39.42], [2.83, 8.01, 37.54], [-0.22, 3.44, 36.94], [-3.34, 2.13, 36.85], [1.05, 8.78, 36.74], [-4.24, 12.88, 36.34], [-2.05, 5.26, 34.61], [-5.19, 3.93, 34.52], [-1.94, 1.35, 33.91], [1.23, 2.68, 33.77], [0.64, 3.66, 32.07], [-3.23, 3.66, 31.8], [2.05, 7.64, 31.54], [-7.69, 4.51, 31.42], [0.34, 10.59, 31.0], [-3.67, 5.88, 54.73], [-2.43, 9.87, 54.11], [-5.59, 8.63, 54.14], [-5.43, 6.61, 53.89], [-2.03, 6.41, 53.55], [-4.1, 11.79, 51.84], [1.39, 6.14, 51.71], [-4.14, 7.91, 51.06], [-0.97, 9.27, 50.92], [-1.6, 10.27, 49.23], [-5.44, 10.14, 48.78], [-4.42, 5.32, 48.72], [-1.27, 6.76, 48.61], [-6.51, 8.52, 48.0], [-2.92, 8.77, 46.13], [2.31, 6.82, 45.54], [-3.26, 12.47, 45.44], [-1.15, 8.0, 45.32], [-4.54, 8.24, 44.94], [-4.57, 9.36, 43.22], [-1.41, 10.63, 43.08], [-2.48, 6.67, 42.48], [-5.61, 5.34, 42.32], [1.5, 6.5, 40.63], [-3.35, 10.98, 40.19], [-2.18, 9.29, 40.12], [-5.33, 7.84, 40.01], [-6.64, 3.92, 39.42], [-3.68, 5.84, 37.54], [-2.39, 9.96, 36.94], [-5.51, 8.65, 36.85], [-5.47, 6.6, 36.74], [-2.07, 6.37, 36.34], [-4.19, 11.77, 34.62], [1.33, 6.14, 34.53], [-4.17, 7.91, 33.84], [-0.99, 9.2, 33.8], [-1.43, 10.1, 32.0], [-5.5, 10.29, 31.71], [-4.42, 5.25, 31.29], [-1.2, 6.65, 31.47], [-6.43, 8.62, 30.89]], "largest_force_eV_per_A": 0.056}, "notes_on_the_results": {"warnings": ["Spin–orbit coupling may close or invert PbSe's gap, so its edges may be out by a few tenths of an eV.", "The comparison with measurements had no search of the whole zone, and took every spin–orbit shift from r²SCAN, so it doesn't test how the edges of PbSe are found here."]}, "run_times": ["structure search with the learned potential PET-MAD and D3 (164 atoms): 764 s on 16 vCPUs (AMD EPYC).", "r²SCAN+rVV10 potentials and edges of a bulk crystal in our DFT code, 2 runs (2 to 28 atoms): 4 to 16 s each on 16 vCPUs (AMD EPYC).", "HSE06 band edges of a bulk crystal in our DFT code (2 atoms): 6 s on 16 vCPUs (AMD EPYC).", "HSE06 band edges of a bulk crystal in our DFT code (28 atoms): 35 s on 60 vCPUs (Intel Xeon).", "r²SCAN+rVV10 relaxation of a slab in our DFT code, 3 runs (80 to 164 atoms): 41 to 321 s each on 16 vCPUs (AMD EPYC, Intel Xeon).", "r²SCAN+rVV10 single point of a slab in our DFT code, 3 runs (80 to 164 atoms): 24 to 194 s each on 16 vCPUs (AMD EPYC, Intel Xeon).", "HSE06 band edges of PbSe, at listed points and over the zone, in our DFT code (2 atoms): 9 s on 16 vCPUs (Intel Xeon).", "HSE06 band edges of PbSe over the zone, without and with spin–orbit coupling, each started from r²SCAN, in our DFT code (2 atoms): 41 s on 16 vCPUs (Intel Xeon).", "HSE06 band edges of Rb₂S₅, at listed points and over the zone, in our DFT code (28 atoms): 28 s on 16 vCPUs (Intel Xeon)."]}